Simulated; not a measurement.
{"series": "Adsorption of InMe3 on hexagonal La₂O₃(0001)", "what_changes": "how the surface is ended", "about": "These values are gathered from the members' own records, and the series may have further members that aren't given here. A pair of members is compared in the methods that have both. The methods disagree on it if two put it in opposite orders, each by more than any stated margin, and it's otherwise too close to tell if one is within that margin. Signs are counted likewise. A percentage is null where the mean size is within the margin. Agreement between methods doesn't show that they're right.", "quantities": [{"quantity": "adsorption energy, in eV", "methods_and_checks": ["Plane-wave PAW DFT, with one adsorbate in a periodic slab's cell. A learned potential proposed the poses, r²SCAN+rVV10 relaxed the best, and the other functionals took its lowest structure, which they relaxed again on metals and left as it was elsewhere, so another form may be lower in them. Each value is for the lowest structure found in which the adsorbate stays whole, counted from the clean slab and the free adsorbate, and is negative for binding. A member that reacted in every start, or in effect in its lowest structure, is missing. Reactions weren't searched for and no barrier was calculated, so a member with no remark on a lower product may be only metastable too. Members can also differ in their cell, as each one's coverage shows, and unlike surfaces in their slab's thickness and in how fully they're ended."], "members": [{"member": "bare hexagonal La₂O₃(0001)", "note": "0.8 per nm²; In bonded to the surface's O at 2.21 Å; its class is unchecked against measurements", "r²SCAN+rVV10": -1.73, "rev-vdW-DF2": -1.36, "RPBE-D3": -1.15, "HSE06-D3": -1.95, "ωB97M-V": -1.74}, {"member": "fluorinated hexagonal La₂O₃(0001), with 15.0 F per nm²", "note": "0.8 per nm²; In bonded to the surface's F at 2.27 Å; counted from another form of the clean slab, 0.22 eV below its first in r²SCAN+rVV10; counted from a metastable form of the clean slab; its class is unchecked against measurements", "r²SCAN+rVV10": -1.1, "rev-vdW-DF2": -0.82, "RPBE-D3": -0.68, "HSE06-D3": -1.13, "ωB97M-V": -1.1}, {"member": "hydroxylated hexagonal La₂O₃(0001), with 10.0 OH per nm²", "note": "0.8 per nm²; In bonded to the surface's O at 2.21 Å, with 1 La–O bond of the slab opened; counted from a metastable form of the clean slab; its class is unchecked against measurements", "r²SCAN+rVV10": -1.61, "rev-vdW-DF2": -1.31, "RPBE-D3": -1.41, "HSE06-D3": -1.75, "ωB97M-V": -1.61}], "agreement": {"margin": 0.05, "all methods": {"on_each_member's_sign": {"agree": 3, "disagree": 0}, "on_each_pair's_order": {"agree": 2, "disagree": 1}}, "rev-vdW-DF2 against r²SCAN+rVV10": {"on_each_member's_sign": {"agree": 3, "disagree": 0}, "on_each_pair's_order": {"agree": 2, "disagree": 0, "too_close_to_tell": 1}, "mean_difference": 0.317, "mean_absolute_difference_as_percent_of_the_mean_size": 21.4, "mean_absolute_difference_in_changes_between_members_as_percent_of_their_mean_size": 14.3}, "RPBE-D3 against r²SCAN+rVV10": {"on_each_member's_sign": {"agree": 3, "disagree": 0}, "on_each_pair's_order": {"agree": 2, "disagree": 1}, "mean_difference": 0.4, "mean_absolute_difference_as_percent_of_the_mean_size": 27.0, "mean_absolute_difference_in_changes_between_members_as_percent_of_their_mean_size": 60.3}, "HSE06-D3 against r²SCAN+rVV10": {"on_each_member's_sign": {"agree": 3, "disagree": 0}, "on_each_pair's_order": {"agree": 3, "disagree": 0}, "mean_difference": -0.13, "mean_absolute_difference_as_percent_of_the_mean_size": 8.8, "mean_absolute_difference_in_changes_between_members_as_percent_of_their_mean_size": 30.2}, "ωB97M-V against r²SCAN+rVV10": {"on_each_member's_sign": {"agree": 3, "disagree": 0}, "on_each_pair's_order": {"agree": 3, "disagree": 0}, "mean_difference": -0.00333, "mean_absolute_difference_as_percent_of_the_mean_size": 0.2, "mean_absolute_difference_in_changes_between_members_as_percent_of_their_mean_size": 1.6}}}]}